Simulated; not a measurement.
{"series": "The size of C on a site of O in crystals with a gap, at the charge -1", "what_changes": "the host", "about": "These values are gathered from the members' own records, and the series may have further members that aren't given here. A pair of members is compared in the methods that have both. The methods disagree on it if two put it in opposite orders, each by more than any stated margin, and it's otherwise too close to tell if one is within that margin. Signs are counted likewise. A percentage is null where the mean size is within the margin. Agreement between methods doesn't show that they're right.", "quantities": [{"quantity": "the relaxation volume with the Fermi level tied to the valence band's edge, in Å³", "methods_and_checks": ["Plane-wave PAW DFT, from supercells' stresses, with each method on its own lattice. Against measurements, and as a share of their mean size, HSE06 missed the volumes of 12 dopants in Si, Ge, GaAs and diamond by 20% on average, the pressure shifts of 16 levels in Si, Ge, GaAs and InP by 19%, and the traceless dipoles of 6 defects in Si and diamond by 26%, with every clear sign right. Most of those levels' shifts are largely the band's own. No other host was checked, and so no oxide or nitride."], "members": [{"member": "hexagonal La2O3", "HSE06": 8.9, "DD-r²SCAN": 9.2, "r²SCAN": 8.6}, {"member": "polar orthorhombic HfO2", "HSE06": 5.1, "DD-r²SCAN": 5.3, "r²SCAN": 5.1}, {"member": "rock-salt MgO", "r²SCAN": 9.6}, {"member": "rutile SnO2", "HSE06": 8.1, "DD-r²SCAN": 7.9, "r²SCAN": 8.2}, {"member": "wurtzite ZnO", "HSE06": 3.0, "DD-r²SCAN": 2.8, "r²SCAN": 1.9}, {"member": "α-Al2O3", "HSE06": 7.0, "DD-r²SCAN": 6.9, "r²SCAN": 6.9}, {"member": "α-quartz", "note": "This volume may depend on the supercell."}, {"member": "β-Ga2O3", "HSE06": 6.1, "DD-r²SCAN": 5.9, "r²SCAN": 6.1}]}]}